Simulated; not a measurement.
{"property": "migration barrier, by several methods", "host": "GaP", "host_structure": "zinc-blende", "defect": "interstitial V", "charge": 2, "unpaired_electrons": 3, "definition": "The highest point of the lowest path that was found on which the guest can travel without end in at least one direction, counted from the defect's lowest form (a form is a relaxed local minimum), at a fixed charge and spin. As for diffusion in equilibrium, the path needn't pass through that form, though a guest that starts there has to get out of it first. The guest may take a host atom's site while that atom stays beside it (within 3.3 Å for the lowest form, unless the path has a lower one, and about 4.7 Å on the way, or 0.3 Å more in the larger cell). It leaves out the energy to form the defect, and any trapping at others. That path is r²SCAN's, for travel in all three dimensions. A rough first look in r²SCAN tried the charges +4, +3, +2, +1 and 0, and set aside +3, for which it had no lowest form that held its carriers. This one was taken as the lowest of the rest over part of the gap. It needn't be the stable one at a given Fermi level.", "in_every_method": "The structures are r²SCAN's, in fixed supercells on the host's r²SCAN lattice, and the other methods' values are at those. A method shares the doubts of those that it builds on. There is no zero-point, thermal or spin–orbit term, and the two functionals have no added dispersion term. The number of unpaired electrons is held. A charged cell has a uniform background, and no correction, which would nearly cancel in a barrier.", "check_against_measurements": "The measured barriers were of guests and vacancies, mostly in silicon, all under 2.1 eV, and none of a halogen. RPA+ and CCSD(T) came no nearer than r²SCAN. The search can miss a lower form or path, which no later method would mend, and a measured barrier can include trapping or be along a harder direction.", "methods": [{"method": "r²SCAN", "program": "dft", "how": "Plane-wave PAW DFT, on the host's r²SCAN lattice, with the supercell fixed and all atoms free. Forms were relaxed from many starts and joined by climbing-image elastic bands, in r²SCAN at 420 eV, in 64 sites with 2×2×2 k-points. The search then went on from its low forms and hops in 216 sites with one mean-value k-point. In all it took 67 relaxations and 23 bands in r²SCAN. r²SCAN's barrier is from single points on the deciding structures, at 520 eV with 2×2×2 k-points. Those runs were made earlier, and aren't among the times below.", "known_error": "It missed 20 measured barriers in covalent semiconductors by 0.11 eV on average (at worst 0.75 too low).", "barrier_eV": 1.58}, {"method": "HSE06", "program": "dft", "how": "r²SCAN's value, plus the change from r²SCAN to HSE06 in self-consistent single points, in 64 sites at 520 eV with 2×2×2 k-points.", "known_error": "It missed 20 measured barriers in covalent semiconductors by 0.14 eV on average (at worst 0.76 too low).", "barrier_eV": 1.65}, {"method": "RPA+ on r²SCAN's orbitals", "program": "dft", "how": "r²SCAN's value, plus the change from r²SCAN to exact exchange with random-phase correlation and a local short-range correction, evaluated once on r²SCAN's orbitals. That is for the whole cell of 64 sites at 500 eV, without the cores' correlation, at the one k-point (½, ½, 0).", "known_error": "It missed 19 measured barriers in covalent semiconductors by 0.11 eV on average (at worst 0.78 too low). Another k-point moved its change by up to 0.24 eV in a test with a small gap, and by 0.03 or less in four others.", "barrier_eV": 1.66, "each_run_with_its_scf": ["23.5 minutes on 32 vCPUs, with 24 GiB", "24.2 minutes on 32 vCPUs, with 23 GiB"]}, {"method": "RPA+ on HSE06's orbitals", "program": "dft", "how": "HSE06's value, plus the change from HSE06 to exact exchange with random-phase correlation and a local short-range correction, evaluated once on HSE06's orbitals. That is for the whole cell of 64 sites at 500 eV, without the cores' correlation, at the one k-point (½, ½, 0).", "known_error": "It missed 20 measured barriers in covalent semiconductors by 0.11 eV on average (at worst 0.77 too low). Other k-points moved its change by up to 0.05 eV in five hops in Si and Ge.", "barrier_eV": 1.66, "each_run_with_its_scf": ["30.0 minutes on 32 vCPUs, with 32 GiB", "29.2 minutes on 32 vCPUs, with 32 GiB"]}, {"method": "CCSD(T) embedded in RPA+", "program": "dft", "how": "The value in RPA+ on HSE06's orbitals, plus the change when coupled cluster with singles, doubles and perturbative triples replaces it for a region around the defect, in the same cell and at the same k-point. It keeps about 8 to 11 virtual natural orbitals for each occupied one, with an MP2 correction for more. The rest of the crystal stays in RPA+.", "known_error": "It missed 20 measured barriers in covalent semiconductors by 0.11 eV on average (at worst 0.73 too low). A larger region or more virtual orbitals moved it by up to 0.03 eV in five simple closed-shell hops.", "why_null": "It wasn't run, since a region of whole shells, with all the nearest neighbours of the atoms that change, would have over about 33 occupied orbitals, the limit that was set for these machines' memory.", "barrier_eV": null}], "structures": {"about": "r²SCAN's places in the smaller cell, in Å, of the atoms near the change, at the minimum and then at the saddle, where like atoms are paired by nearness. The saddle needn't lie beside the minimum, so the arrows needn't show a single hop, and an atom's periodic image may be nearer to the guest than the place that is shown.", "unit_cell_ang": [[5.451, 0.0, 0.0], [0.0, 5.451, 0.0], [0.0, 0.0, 5.451]], "supercell_ang": [[0.0, 0.0, 10.902], [10.902, 0.0, 0.0], [0.0, 10.902, 0.0]], "atoms": ["V 0.00 0.00 0.00 → 0.59 0.61 0.58", "P 0.00 2.70 0.00 → -0.01 2.77 -0.02", "P 2.70 0.00 0.00 → 2.81 0.01 -0.08", "P 0.00 0.00 2.70 → -0.07 0.01 2.81", "Ga 1.49 -1.49 1.49 → 1.42 -1.60 1.42", "Ga -1.49 1.49 1.49 → -1.64 1.41 1.52", "Ga 1.49 1.49 -1.49 → 1.52 1.41 -1.64", "Ga -1.49 -1.49 -1.49 → -1.35 -1.35 -1.35", "P 0.00 0.00 -2.70 → 0.01 0.00 -2.75", "P 0.00 -2.70 0.00 → -0.01 -2.77 -0.01", "P -2.70 0.00 0.00 → -2.75 0.00 0.01"]}, "run_times": ["r²SCAN single point, in the DFT code, 2 runs (65 atoms): 42 to 58 s each on 16 vCPUs (AMD EPYC).", "HSE06 single point, in the DFT code, 2 runs (65 atoms): 280 to 411 s each on 16 vCPUs (AMD EPYC).", "RPA+ single point on r²SCAN's orbitals, in the DFT code, 2 runs (65 atoms): 1,410 to 1,455 s each on 32 vCPUs (AMD EPYC).", "RPA+ single point on HSE06's orbitals, in the DFT code, 2 runs (65 atoms): 1,755 to 1,799 s each on 32 vCPUs (AMD EPYC)."]}